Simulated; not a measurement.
{"subject": "Segregation of Mg to the Σ3 (112)[1-10] symmetric tilt boundary of Cu (fcc)", "series": ["Guests at the Σ3 (112)[1-10] symmetric tilt boundary of Cu (fcc), in which the guest changes", "Mg at the grain boundaries of Cu (fcc), in which the boundary changes", "Mg at the Σ3 (112)[1-10] symmetric tilt boundary of fcc metals, in which the host changes"], "method": "Plane-wave PAW r²SCAN, at a cutoff of 450 eV, with no spin–orbit coupling, zero-point energy or entropy. The periodic cell has 232 sites and one guest for every 0.63 nm² of the boundary, 8.0 Å from its images. Its size is fixed, and its second boundary, whose atoms are held, is 21.3 Å away. The learned potential PET-MAD proposed forms at the boundary from 25 starts. r²SCAN relaxed 7 of those forms, mostly the likeliest to be lowest. The perfect crystal, in a cell of 108 sites, was searched likewise. The starts had the guest both on sites and in holes, and an atom that it replaces goes to the perfect crystal. A guest beside a vacancy wasn't tried, and a large one may lie lower there. Relaxations ran to 0.015 eV/Å, looser than the program's default, on 6 k-points with a Gaussian smearing of 0.25 eV. Each energy is a single point on 21 k-points, at a smearing of 0.15 eV, with a search for lower electronic states, extrapolated to no smearing. In those the program solves a few k-points and interpolates to the rest, which isn't its default, and the search's trials take a coarser mesh. The other cells' meshes are about as dense. The other methods are such single points on r²SCAN's lowest structures, scaled to their own volume of Cu: PBEsol (360 eV, lengths × 0.9964) and RPBE (360 eV, lengths × 1.0269). Neighbours are an element's atoms up to 1.25 times as far as its nearest. A segregation energy is a form's energy less that of the guest's lowest form in the perfect crystal, so a negative one means that the boundary binds it. Whether the guest would dissolve or precipitate isn't tested.", "known_errors": "In our tests on 14 cases in metals, twice the area moved the lowest segregation energy by 0.04 eV on average (6% of the mean size, and at most 0.20 eV), and the change in the work of separation by 0.05 eV on average (5% of the mean size, and at most 0.39 eV). Harder searches on other potentials found a form over 0.05 eV lower, in the bulk or at the boundary, in none of 40 random cases, and on the faces in 1 of 40.", "lab_check": "This sort missed its lab check, of segregation energies in metals. Differences between guests' enthalpies in one metal were off by 0.43 eV, or 139% of their measured size. The median of three of our higher-energy boundaries stood for a polycrystal. Ours is the lowest site's energy at 0 K, while a measurement is made hot, and averages over many sites.", "clean_boundary": {"method": "r²SCAN", "crystal": "fcc", "sigma": 3, "disorientation_deg": 60.0, "energy_J_m2": 0.657, "excess_volume_A": 0.1, "work_of_separation_J_m2": 2.94, "roomiest_hole_radius_A": 1.91, "roomiest_hole_radius_in_the_bulk_A": 1.79, "repeat_in_coincidence_cells": 1, "found_by": "A search of 1,000 trials on interatomic potentials, ranked by the learned PET-MAD, varied the grains' slide, the boundary's number of atoms and its repeat, at the crystal's composition. r²SCAN relaxed the lowest candidates, and this is the lowest of those that ended soundly, or the simplest that ties with it."}, "in_the_perfect_crystal": [{"form": "in place of Cu", "r²SCAN": {"site_without_the_guest": {"neighbours": "12 Cu at a mean 2.53 Å", "Voronoi_volume_A3": 11.4}, "guest_to_neighbours_A": {"Cu": [2.58, 2.58, 2.58, 2.58, 2.58, 2.58, 2.58, 2.58, 2.58, 2.58, 2.58, 2.58]}, "guest_Voronoi_volume_A3": 12.2, "largest_move_of_the_host_A": 0.05, "guest_Bader_charge_e": 1.59}}], "at_the_boundary": [{"form": "in place of Cu, 0.9 Å from the plane", "such_places_per_nm2": 6.39, "r²SCAN": {"site_without_the_guest": {"neighbours": "12 Cu at a mean 2.58 Å", "Voronoi_volume_A3": 12.0}, "guest_to_neighbours_A": {"Cu": [2.52, 2.56, 2.56, 2.6, 2.6, 2.61, 2.61, 2.63, 2.85, 2.85, 2.92, 2.92, 3.0]}, "guest_Voronoi_volume_A3": 13.5, "largest_move_of_the_host_A": 0.34, "guest_Bader_charge_e": 1.59, "segregation_energy_eV": -0.33}}, {"form": "in place of Cu, 1.6 Å from the plane (the roomiest site)", "such_places_per_nm2": 6.39, "r²SCAN": {"site_without_the_guest": {"neighbours": "13 Cu at a mean 2.60 Å", "Voronoi_volume_A3": 12.1}, "guest_to_neighbours_A": {"Cu": [2.56, 2.56, 2.58, 2.58, 2.61, 2.61, 2.66, 2.66, 2.7, 2.71, 2.71, 2.79, 2.8]}, "guest_Voronoi_volume_A3": 12.8, "largest_move_of_the_host_A": 0.12, "guest_Bader_charge_e": 1.59, "segregation_energy_eV": -0.27}}, {"form": "in place of Cu, 3.2 Å from the plane", "such_places_per_nm2": 6.39, "r²SCAN": {"site_without_the_guest": {"neighbours": "13 Cu at a mean 2.61 Å", "Voronoi_volume_A3": 12.0}, "guest_to_neighbours_A": {"Cu": [2.53, 2.53, 2.53, 2.58, 2.58, 2.61, 2.61, 2.76, 2.76, 2.77, 2.78, 2.84, 2.86]}, "guest_Voronoi_volume_A3": 13.0, "largest_move_of_the_host_A": 0.18, "guest_Bader_charge_e": 1.59, "segregation_energy_eV": -0.26}}, {"form": "in place of Cu, on the plane", "such_places_per_nm2": 6.39, "r²SCAN": {"site_without_the_guest": {"neighbours": "11 Cu at a mean 2.51 Å", "Voronoi_volume_A3": 11.7}, "guest_to_neighbours_A": {"Cu": [2.51, 2.58, 2.59, 2.59, 2.6, 2.6, 2.6, 2.6, 2.61, 2.61, 2.67]}, "guest_Voronoi_volume_A3": 12.9, "largest_move_of_the_host_A": 0.27, "guest_Bader_charge_e": 1.58, "segregation_energy_eV": -0.11}}, {"form": "in place of Cu, 2.5 Å from the plane", "such_places_per_nm2": 6.39, "r²SCAN": {"site_without_the_guest": {"neighbours": "11 Cu at a mean 2.51 Å", "Voronoi_volume_A3": 11.7}, "guest_to_neighbours_A": {"Cu": [2.48, 2.54, 2.56, 2.6, 2.6, 2.6, 2.61, 2.61, 2.62, 2.63, 2.63]}, "guest_Voronoi_volume_A3": 12.8, "largest_move_of_the_host_A": 0.17, "guest_Bader_charge_e": 1.58, "segregation_energy_eV": -0.07}}, {"form": "in place of Cu, 1.1 Å from the plane", "such_places_per_nm2": 6.39, "r²SCAN": {"site_without_the_guest": {"neighbours": "11 Cu at a mean 2.50 Å", "Voronoi_volume_A3": 11.6}, "guest_to_neighbours_A": {"Cu": [2.52, 2.53, 2.54, 2.54, 2.56, 2.58, 2.58, 2.59, 2.59, 2.62, 2.63]}, "guest_Voronoi_volume_A3": 12.6, "largest_move_of_the_host_A": 0.21, "guest_Bader_charge_e": 1.58, "segregation_energy_eV": 0.03}}, {"form": "in place of Cu, 0.9 Å from the plane (the tightest site)", "such_places_per_nm2": 6.39, "r²SCAN": {"site_without_the_guest": {"neighbours": "12 Cu at a mean 2.51 Å", "Voronoi_volume_A3": 11.0}, "guest_to_neighbours_A": {"Cu": [2.5, 2.5, 2.52, 2.52, 2.55, 2.55, 2.56, 2.56, 2.58, 2.58, 2.59, 2.74]}, "guest_Voronoi_volume_A3": 11.9, "largest_move_of_the_host_A": 0.32, "guest_Bader_charge_e": 1.58, "segregation_energy_eV": 0.24}}], "lowest_form": {"segregation_energy_eV": {"r²SCAN": -0.33, "PBEsol": -0.32, "RPBE": -0.29}, "agreement": "The methods agree on the sign. In r²SCAN, PBEsol and RPBE the boundary binds the guest. They span 0.04 eV, or 12% of the largest."}, "cohesion": {"method": "The cell is parted at the weakest cut that was found for the clean boundary (others may be as weak) by 13 Å of vacuum, with a dipole correction, and relaxed. The change in the work of separation is the guest's energy on the faces less that in its lowest form at the boundary (Rice and Wang's measure), so a positive one strengthens it and a negative one embrittles it. This is ideal brittle parting, with no plasticity, and it matters only as far as the guest gathers there. r²SCAN relaxed 4 of the potential's forms on the faces.", "lab_check": "This sort passed its lab check, of the sign of a guest's effect on cohesion in metals. Most of those measurements are loose, and the size of the change is unchecked.", "with_the_guest_in_its_lowest_form_on_or_just_under_either_face": {"form": "in place of Cu, 0.4 Å beyond the outermost plane of a face", "r²SCAN": {"site_without_the_guest": {"neighbours": "7 Cu at a mean 2.48 Å"}, "guest_off_that_site_A": 0.4, "guest_to_neighbours_A": {"Cu": [2.62, 2.64, 2.64, 2.72, 2.72, 2.72, 2.72]}, "largest_move_of_the_host_A": 0.14, "guest_Bader_charge_e": 1.42, "change_in_work_function_eV": -0.36, "segregation_energy_eV": -0.76}, "change_in_work_of_separation_eV_per_guest": {"r²SCAN": -0.43, "PBEsol": -0.49, "RPBE": -0.15}, "at_this_coverage": {"r²SCAN": {"J_m2": -0.11, "percent_of_the_clean_work": -3.7}}, "agreement": "The methods agree on the sign. In r²SCAN, PBEsol and RPBE it lowers the work of separation of the boundary. They span 0.34 eV, or 69% of the largest."}, "with_the_guest_left_where_that_cut_finds_it": {"form": "in place of Cu, 0.8 Å beneath the outermost plane of a face, though open to the vacuum", "r²SCAN": {"site_without_the_guest": {"neighbours": "10 Cu at a mean 2.53 Å", "Voronoi_volume_A3": 14.7}, "guest_off_that_site_A": 0.49, "guest_to_neighbours_A": {"Cu": [2.51, 2.57, 2.57, 2.61, 2.61, 2.69, 2.69, 2.85, 2.94, 2.94]}, "largest_move_of_the_host_A": 0.32, "guest_Bader_charge_e": 1.54, "change_in_work_function_eV": -0.02, "segregation_energy_eV": -0.42}, "change_in_work_of_separation_eV_per_guest": {"r²SCAN": -0.09, "PBEsol": -0.12, "RPBE": 0.01}, "at_this_coverage": {"r²SCAN": {"J_m2": -0.02, "percent_of_the_clean_work": -0.8}}, "agreement": "In r²SCAN and PBEsol it lowers the work of this parting, which isn't the easiest. In RPBE the value is within 0.05 eV of zero. They span 0.13 eV, or 108% of the largest."}}, "structure": {"about": "The lowest form at the boundary, relaxed in r²SCAN, in Å, from the guest outwards. The boundary is normal to z.", "cell": [[5.057, 6.193, 0.0], [-5.057, 6.193, 0.0], [0.0, 0.0, 42.538]], "atoms": "Mg 0.00 0.00 0.00; Cu 0.00 2.26 -1.12; Cu -1.28 -2.21 -0.07; Cu 1.29 -2.21 -0.08; Cu -2.58 -0.07 0.27; Cu 2.58 -0.07 0.26; Cu -1.28 1.94 1.19; Cu 1.28 1.94 1.19; Cu 0.00 -1.62 -2.07; Cu -1.26 -0.15 2.55; Cu 1.27 -0.15 2.55; Cu -1.24 0.56 -2.58; Cu 1.25 0.56 -2.57; Cu 0.00 -2.23 2.01; Cu -2.50 2.07 -1.01; Cu 2.50 2.07 -1.01; Cu -2.52 -1.51 -2.01; Cu 2.52 -1.50 -2.01; Cu 0.00 1.87 3.37; Cu -2.52 -2.21 2.01; Cu 2.52 -2.21 2.01; Cu 0.00 -4.08 -1.04; Cu -1.26 4.05 -0.06; Cu 1.26 4.05 -0.06; Cu 0.00 2.62 -3.47; Cu 0.00 3.97 2.01; Cu -3.80 -0.16 2.55; Cu 3.80 -0.16 2.55; Cu -3.79 0.57 -2.55; Cu 3.79 0.57 -2.55; Cu -1.26 -1.51 -4.17; Cu 1.27 -1.51 -4.17; Cu -2.53 1.88 3.38; Cu 2.54 1.88 3.38; Cu -1.25 -4.30 1.19; Cu 1.25 -4.30 1.19; Cu 0.01 -0.20 4.78; Cu 0.00 0.56 -4.83; Cu -1.26 -2.25 4.13; Cu 1.27 -2.25 4.13; Cu -2.53 2.62 -3.40; Cu 2.53 2.62 -3.40; Cu 0.00 -3.62 -3.45; Cu 0.00 4.69 -2.04; Cu -2.53 -0.20 4.79; Cu 2.54 -0.20 4.79; Cu -2.53 0.56 -4.81; Cu 2.53 0.56 -4.81; Cu 0.00 -4.32 3.38; Cu -3.78 -1.50 -4.15; Cu 3.79 -1.50 -4.15; Cu -1.26 3.94 4.13; Cu 1.27 3.94 4.13; Cu -1.26 1.85 5.55; Cu 1.27 1.85 5.55; Cu 0.00 6.15 0.16; Cu -1.27 2.62 -5.61; Cu 1.28 2.62 -5.61; Cu 0.00 -1.50 -6.33; Cu 0.01 -2.28 6.29; Cu -1.26 -3.57 -5.61; Cu 1.27 -3.57 -5.61; Cu -2.52 -1.50 -6.33; Cu 2.53 -1.50 -6.33; Cu -1.26 -0.22 6.98; Cu 1.27 -0.22 6.98; Cu -2.52 -2.28 6.29; Cu 2.53 -2.28 6.29; Cu -1.26 0.56 -7.02; Cu 1.27 0.56 -7.02; Cu -1.26 -4.34 5.56; Cu 1.27 -4.34 5.56; Cu 0.01 3.91 6.29; Cu 0.00 -5.65 -4.82; Cu 0.00 5.99 4.79; Cu 0.00 4.69 -6.32; Cu 0.01 1.83 7.73; Cu -3.79 -0.22 6.99; Cu 3.80 -0.22 6.99; Cu -3.79 0.56 -7.02; Cu 3.80 0.56 -7.02; Cu 0.01 2.63 -7.78; Cu -2.52 1.83 7.74; Cu 2.54 1.83 7.74; Cu 0.01 -3.57 -7.79; Cu -2.52 2.63 -7.79; Cu 2.54 2.63 -7.79; Cu -1.26 -1.50 -8.50; Cu 1.27 -1.50 -8.50; Cu -1.26 -2.30 8.46; Cu 1.27 -2.30 8.46; Cu 0.01 -4.36 7.74; Cu 0.01 -0.25 9.17; Cu 0.01 0.57 -9.22; Cu -1.26 3.89 8.46; Cu 1.27 3.89 8.46; Cu -3.79 -1.50 -8.50; Cu 3.80 -1.50 -8.50; Cu -2.52 -0.25 9.18; Cu 2.54 -0.25 9.18; Cu -2.52 0.57 -9.22; Cu 2.54 0.57 -9.22; Cu -1.25 1.81 9.92; Cu 1.27 1.81 9.92; Cu -1.26 2.63 -9.97; Cu 1.27 2.63 -9.97; Cu -1.26 -3.56 -9.97; Cu 1.27 -3.56 -9.97; Cu 0.01 -1.50 -10.68; Cu 0.01 -5.63 -9.22; Cu 0.01 -2.33 10.64; Cu -1.25 -4.39 9.92; Cu 1.27 -4.39 9.92; Cu 0.01 5.95 9.18; Cu -2.52 -1.50 -10.68; Cu 2.54 -1.50 -10.68; Cu -2.52 -2.33 10.64; Cu 2.54 -2.33 10.64; Cu 0.01 3.86 10.64; Cu -1.25 -0.27 11.36; Cu 1.28 -0.27 11.36; Cu -1.25 0.57 -11.41; Cu 1.27 0.57 -11.41; Cu 0.01 4.70 -10.68; Cu -3.78 -0.27 11.36; Cu 3.80 -0.27 11.36; Cu -3.78 0.57 -11.41; Cu 3.80 0.57 -11.41; Cu 0.01 1.78 12.11; Cu 0.01 2.63 -12.16; Cu -2.52 1.78 12.11; Cu 2.54 1.78 12.11; Cu 0.01 -3.56 -12.16; Cu -2.52 2.63 -12.16; Cu 2.54 2.63 -12.16; Cu 0.01 -4.41 12.11; Cu -1.25 -1.50 -12.86; Cu 1.28 -1.50 -12.86; Cu -1.25 -2.35 12.82; Cu 1.28 -2.35 12.82; Cu -1.25 3.84 12.82; Cu 1.28 3.84 12.82; Cu -3.78 -1.50 -12.86; Cu 3.80 -1.50 -12.86; Cu 0.01 -0.29 13.53; Cu 0.01 0.58 -13.59; Cu -2.52 -0.29 13.53; Cu 2.54 -0.29 13.53; Cu -2.52 0.57 -13.59; Cu 2.54 0.57 -13.59; Cu -1.25 1.76 14.31; Cu 1.28 1.76 14.31; Cu -1.25 2.63 -14.37; Cu 1.28 2.63 -14.37; Cu 0.01 -5.62 -13.59; Cu 0.01 5.90 13.53; Cu -1.25 -3.56 -14.37; Cu 1.28 -3.56 -14.37; Cu -1.25 -4.43 14.31; Cu 1.28 -4.43 14.31; Cu 0.01 -1.50 -15.02; Cu 0.01 -2.38 14.99; Cu -2.51 -1.50 -15.02; Cu 2.54 -1.50 -15.02; Cu -2.51 -2.38 14.99; Cu 2.54 -2.38 14.99; Cu 0.01 3.81 14.99; Cu 0.01 4.70 -15.02; Cu -1.25 -0.31 15.70; Cu 1.28 -0.31 15.70; Cu -1.25 0.58 -15.77; Cu 1.28 0.58 -15.77; Cu -3.78 -0.31 15.70; Cu 3.81 -0.31 15.70; Cu -3.78 0.58 -15.77; Cu 3.81 0.58 -15.77; Cu 0.02 1.74 16.53; Cu -2.51 1.74 16.53; Cu 2.54 1.74 16.53; Cu 0.02 2.62 -16.61; Cu 0.02 -3.57 -16.61; Cu -2.51 2.62 -16.61; Cu 2.54 2.62 -16.61; Cu 0.02 -4.46 16.53; Cu -1.25 -1.51 -17.14; Cu 1.28 -1.51 -17.14; Cu -1.25 -2.41 17.15; Cu 1.28 -2.41 17.15; Cu -1.25 3.78 17.15; Cu 1.28 3.78 17.15; Cu -3.78 -1.51 -17.14; Cu 3.81 -1.51 -17.14; Cu 0.02 -0.34 17.85; Cu 0.02 0.55 -17.96; Cu -2.51 -0.34 17.85; Cu 2.55 -0.34 17.85; Cu -2.51 0.55 -17.96; Cu 2.55 0.55 -17.96; Cu 0.02 5.85 17.85; Cu 0.02 -5.64 -17.96; Cu -1.25 1.68 18.82; Cu 1.28 1.68 18.82; Cu -1.25 2.52 -18.92; Cu 1.28 2.52 -18.92; Cu 0.02 -1.58 -19.21; Cu -1.25 -3.67 -18.92; Cu 1.28 -3.67 -18.92; Cu -1.25 -4.52 18.82; Cu 1.28 -4.52 18.82; Cu 0.02 -2.39 19.26; Cu -2.51 -1.58 -19.21; Cu 2.55 -1.58 -19.21; Cu -2.51 -2.39 19.26; Cu 2.54 -2.39 19.26; Cu 0.02 3.80 19.26; Cu 0.02 4.61 -19.21; Cu -1.25 0.37 -20.14; Cu 1.28 0.37 -20.14; Cu 0.02 -0.03 20.24; Cu -2.51 -0.03 20.24; Cu 2.54 -0.03 20.24; Cu -3.78 0.37 -20.14; Cu 3.81 0.37 -20.14; Cu 0.02 6.16 20.24; Cu -1.25 -1.89 -21.24; Cu 0.02 2.20 21.25; Cu 1.28 -1.89 -21.24; Cu -2.51 2.20 21.25; Cu 2.54 2.20 21.25; Cu 0.02 -4.00 21.25; Cu -1.25 4.30 -21.24; Cu 1.28 4.30 -21.24"}, "run_times": ["relaxations with the learned potential PET-MAD, which propose the guest's sites, 3 runs (108 to 232 atoms): 161 to 684 s each on 16 vCPUs (AMD EPYC).", "r²SCAN relaxation, 4 runs (108 to 109 atoms): 95 to 590 s each on 8 vCPUs (AMD EPYC).", "r²SCAN single point, with a search for lower electronic states, in the DFT code (108 atoms): 354 s on 16 vCPUs (AMD EPYC).", "r²SCAN single point, with a search for lower electronic states, in the DFT code, 13 runs (108 to 233 atoms): 30 to 168 s each on one H200.", "PBEsol stresses of the perfect crystal, for its lattice, in the DFT code (1 atoms): 4 s on 16 vCPUs (AMD EPYC).", "PBEsol single point, with a search for lower electronic states, in the DFT code, 2 runs (108 atoms): 319 to 541 s each on 8 vCPUs (AMD EPYC).", "RPBE stresses of the perfect crystal, for its lattice, in the DFT code (1 atoms): 5 s on 16 vCPUs (AMD EPYC).", "RPBE single point, with a search for lower electronic states, in the DFT code, 2 runs (108 atoms): 466 to 658 s each on 8 vCPUs (AMD EPYC).", "r²SCAN relaxation, 9 runs (232 atoms): 412 to 1,008 s each on 16 vCPUs (AMD EPYC, Intel Xeon).", "PBEsol single point, with a search for lower electronic states, in the DFT code, 4 runs (232 atoms): 39 to 56 s each on one H200.", "RPBE single point, with a search for lower electronic states, in the DFT code, 5 runs (232 atoms): 42 to 63 s each on one H200.", "r²SCAN relaxation, 6 runs (232 to 233 atoms): 17 to 31 s each on one H200.", "PBEsol single point, with a search for lower electronic states, in the DFT code (232 atoms): 60 s on one H100."]}